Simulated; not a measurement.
{"property": "how strain changes a point defect's energies", "host": "monoclinic HfO2", "formula": "HfO2", "defect": "Nb on a site of Hf paired with Si on a site of Hf", "symbol": "Nb_Hf–Si_Hf", "method": "Plane-wave PAW DFT, in a supercell of 144 sites with one k-point away from Γ, Gaussian smearing of 0.01 eV and no symmetry, at 0 K and without vibrations, dispersion or spin–orbit coupling. Each charge starts from its own lowest site, structure and spin, which a search of many sites, rebonded shapes and random moves had found in r²SCAN and HSE06, without strain and with an older build. HSE06 relaxed the atoms to 0.005 eV/Å without strain, and to 0.01 at each strain of the series. DD-r²SCAN and r²SCAN each moved the atoms again, without strain. Each method has its own lattice and elastic constants, and its cutoff's middle is 510 eV in HSE06, 570 eV in DD-r²SCAN and 570 eV in r²SCAN. DD-r²SCAN is a dielectric-dependent global hybrid on r²SCAN, whose 22.0% of exact exchange is the inverse of r²SCAN's optical permittivity. Each relaxed cell was searched for lower electronic states, with an open shell's net spin held. A strained one starts from the unstrained structure and magnetic order, so another form may come lower under strain. Dipoles come from the stress less the perfect supercell's, averaged over the defect's own symmetry. Charged formation energies have Kumagai and Oba's correction, with r²SCAN's static permittivity and its slope in the strain. Their dipoles take the band edge's own slope, in place of the program's estimated offset.", "known_error": "Against measurements, and as a share of their mean size, HSE06 missed the volumes of 12 dopants in Si, Ge, GaAs and diamond by 20% on average, the pressure shifts of 16 levels in Si, Ge, GaAs and InP by 19%, and the traceless dipoles of 6 defects in Si and diamond by 26%, with every clear sign right. Most of those levels' shifts are largely the band's own. No other host was checked, and so no oxide or nitride.", "definitions": "Strain and stress are positive in tension. The conventional cell's a lies along x and its b in the plane of x and y, and tensors are listed as xx, yy, zz, yz, xz and xy. The elastic dipole is minus the formation energy's slope in the strain, with the atoms' chemical potentials fixed. The relaxation volume is that energy's slope in the pressure, where 1 Å³ is 6.24 meV/GPa. It's the crystal's change of volume at a fixed number of sites. An atom's listed neighbours are only its nearest, and may leave out bonds that are over about a tenth longer. A charged defect's values depend on where its electrons go, and have the Fermi level tied to the valence band's top unless they name the conduction band. Where a strain splits either edge, dipoles and slopes take its mean, while the series takes the highest valence state and the lowest conduction one. Under biaxial strain the crystal is a film on the named plane with a free face, and under uniaxial stress a bar along the named direction with free sides, both by linear elasticity. The values hold only for the printed form and its copies under the host's symmetry. Any form on an unlike site or along an unlike bond wasn't strained, though it can lie close in energy and have slopes of the other sign.", "notes": ["By the search it can also take the charge -3, -2 and +2, at which it wasn't strained.", "All the methods share a supercell and k-point that needn't have the host's symmetry. Where an unpaired electron has nearly equal orbitals to choose from, that can pick one or turn the dipole."], "host_crystal": {"space_group": "P2_1/c", "a_b_c_Å": {"HSE06": [5.127, 5.174, 5.302], "DD-r²SCAN": [5.102, 5.164, 5.274], "r²SCAN": [5.113, 5.182, 5.295]}, "β_in_HSE06_degrees": 99.6, "volume_per_atom_Å3": {"HSE06": 11.56, "DD-r²SCAN": 11.42, "r²SCAN": 11.53}, "bulk_modulus_GPa": {"HSE06": 209, "DD-r²SCAN": 202, "r²SCAN": 195}, "elastic_constants_in_HSE06_GPa": {"C11": 358, "C12": 180, "C13": 107, "C15": 45, "C22": 421, "C23": 174, "C25": -9, "C33": 305, "C35": 2, "C44": 97, "C46": -11, "C55": 101, "C66": 141}, "band_gap_eV": {"HSE06": 5.72, "DD-r²SCAN": 6.59, "r²SCAN": 4.59}, "gap_under_pressure_meV_per_GPa": {"HSE06": 0.4, "DD-r²SCAN": 7.8, "r²SCAN": 5.4}, "dipole_to_add_per_unit_charge_for_the_conduction_band_in_HSE06_eV": [0.9, 1.7, -2.1, 0.0, -2.7, 0.0]}, "states": [{"charge": 1, "net_spin_μB": 0, "structure_in_HSE06": {"point_group_within_0.1_Å": "1", "in_words": "One Si has 4 O at 1.64 to 1.72 Å, and lies 0.52 Å from a site of Hf, which in the perfect crystal has 7 neighbours at a mean 2.15 Å. One Nb has 7 O at 1.92 to 2.24 Å, and lies on a site of Hf, which in the perfect crystal has 7 neighbours at a mean 2.15 Å. The host's other largest moves are O by 0.63 Å, O by 0.41 Å, O by 0.41 Å and O by 0.31 Å.", "nearest_atoms_Å": ["Si 1.37 -1.32 0.18", "Nb -1.37 1.32 -0.18", "O 2.62 -2.33 0.48", "O 1.96 0.04 -0.55", "O 0.34 -2.22 -0.82", "O 1.41 -0.72 1.78", "O -0.97 0.05 1.20", "O -2.52 2.77 0.51", "O -3.05 0.31 -0.48", "O -0.51 0.10 -1.56", "O 0.14 2.47 -1.12", "O -2.19 2.10 -2.02", "O -0.23 2.41 1.41"]}, "Bader_charges_and_volumes_in_HSE06": "Si +3.27 e and 3.2 Å³; Nb +2.96 e and 8.8 Å³; the perfect host's Hf +2.77 e and 9.8 Å³; the perfect host's O -1.39 e and 12.5 Å³", "elastic_dipole_eV": {"HSE06": [-9.5, -11.7, -4.2, -5.4, -2.3, -8.7], "DD-r²SCAN": [-9.8, -12.4, -4.4, -5.9, -2.5, -9.0], "r²SCAN": [-8.5, -11.0, -3.3, -5.5, -2.3, -8.7]}, "relaxation_volume_Å3": {"HSE06": -5.3, "DD-r²SCAN": -5.1, "r²SCAN": -4.5}, "relaxation_volume_with_the_Fermi_level_at_the_conduction_band_Å3": {"HSE06": -5.2, "DD-r²SCAN": -3.9, "r²SCAN": -3.6}, "slopes_of_the_formation_energy": {"meV_per_%_of_biaxial_strain": {"(0 0 1)": {"HSE06": 165, "DD-r²SCAN": 173, "r²SCAN": 156}}, "meV_per_%_of_strain_under_uniaxial_stress": {"[1 0 0]": {"HSE06": 34, "DD-r²SCAN": 32, "r²SCAN": 27}}}}, {"charge": 0, "net_spin_μB": 1, "structure_in_HSE06": {"point_group_within_0.04_Å": "1", "in_words": "One Si has 4 O at 1.64 to 1.71 Å, and lies 0.53 Å from a site of Hf, which in the perfect crystal has 7 neighbours at a mean 2.15 Å. One Nb has 7 O at 2.00 to 2.27 Å, and lies on a site of Hf, which in the perfect crystal has 7 neighbours at a mean 2.15 Å. The host's other largest moves are O by 0.62 Å, O by 0.41 Å, O by 0.38 Å and O by 0.33 Å. The largest moments, in μB, are 0.77 on Nb.", "nearest_atoms_Å": ["Si 1.36 -1.32 0.18", "Nb -1.37 1.32 -0.19", "O 2.62 -2.32 0.49", "O 1.97 0.03 -0.55", "O 0.34 -2.24 -0.80", "O 1.41 -0.72 1.79", "O -1.00 0.04 1.31", "O -3.11 0.26 -0.49", "O -0.48 0.07 -1.59", "O -2.57 2.82 0.57", "O -2.19 2.10 -2.02", "O 0.21 2.50 -1.19", "O -0.22 2.43 1.43"]}, "Bader_charges_and_volumes_in_HSE06": "Si +3.27 e and 3.2 Å³; Nb +2.58 e and 10.3 Å³", "elastic_dipole_eV": {"HSE06": [-2.8, -10.5, -1.1, -5.0, -4.5, -9.2], "DD-r²SCAN": [-2.3, -11.1, 0.3, -5.4, -4.8, -9.5], "r²SCAN": [-1.9, -10.0, 0.4, -5.0, -4.7, -9.1]}, "relaxation_volume_Å3": {"HSE06": -1.6, "DD-r²SCAN": -0.1, "r²SCAN": -0.1}, "slopes_of_the_formation_energy": {"meV_per_%_of_biaxial_strain": {"(0 0 1)": {"HSE06": 107, "DD-r²SCAN": 122, "r²SCAN": 109}}, "meV_per_%_of_strain_under_uniaxial_stress": {"[1 0 0]": {"HSE06": -36, "DD-r²SCAN": -47, "r²SCAN": -44}}}}, {"charge": -1, "net_spin_μB": 2, "structure_in_HSE06": {"point_group_within_0.04_Å": "1", "in_words": "One Nb has 7 O at 2.10 to 2.31 Å, and lies 0.15 Å from a site of Hf, which in the perfect crystal has 7 neighbours at a mean 2.15 Å. One Si has 5 O at 1.69 to 1.85 Å, and lies 0.56 Å from a site of Hf, which in the perfect crystal has 7 neighbours at a mean 2.15 Å. The host's other largest moves are O by 0.39 Å, O by 0.35 Å, O by 0.33 Å and O by 0.31 Å. The largest moments, in μB, are 1.48 on Nb.", "nearest_atoms_Å": ["Nb 1.40 0.24 -0.80", "Si -1.41 -0.23 0.80", "O -1.98 -0.82 -0.68", "O -2.79 0.82 0.95", "O -2.13 -1.45 1.86", "O -0.36 1.18 0.23", "O 0.11 -1.22 0.45", "O 2.23 0.93 1.00", "O 3.20 -0.87 -0.57", "O 2.71 1.73 -1.64", "O 0.84 -1.28 -2.32", "O 0.33 1.29 -2.50", "O 0.17 -1.35 3.14"]}, "Bader_charges_and_volumes_in_HSE06": "Nb +2.13 e and 12.3 Å³; Si +3.25 e and 3.3 Å³", "elastic_dipole_eV": {"HSE06": [-4.6, -17.5, -3.0, 4.0, 5.3, -3.8], "DD-r²SCAN": [-3.1, -18.2, -0.5, 4.2, 5.1, -3.9], "r²SCAN": [-3.3, -17.6, -1.0, 3.7, 4.6, -4.0]}, "relaxation_volume_Å3": {"HSE06": -4.9, "DD-r²SCAN": -3.0, "r²SCAN": -3.4}, "relaxation_volume_with_the_Fermi_level_at_the_conduction_band_Å3": {"HSE06": -5.0, "DD-r²SCAN": -4.3, "r²SCAN": -4.2}, "slopes_of_the_formation_energy": {"meV_per_%_of_biaxial_strain": {"(0 0 1)": {"HSE06": 212, "DD-r²SCAN": 223, "r²SCAN": 214}}, "meV_per_%_of_strain_under_uniaxial_stress": {"[1 0 0]": {"HSE06": 1, "DD-r²SCAN": -17, "r²SCAN": -14}}}}], "levels": [{"transition": "(+1/0)", "above_the_valence_band_eV": {"HSE06": 4.06, "DD-r²SCAN": 4.47, "r²SCAN": 3.43}, "growth_of_its_distance_from_the_valence_band_meV_per_GPa": {"HSE06": 23, "DD-r²SCAN": 31, "r²SCAN": 27}, "growth_of_its_distance_from_the_conduction_band_meV_per_GPa": {"HSE06": -22, "DD-r²SCAN": -24, "r²SCAN": -22}}, {"transition": "(0/-1)", "notes": ["These charges' lowest forms are different centres, on unlike sites, along unlike axes or with their parts exchanged. So this level and its shifts hold only if the defect can move from one to the other."], "above_the_valence_band_eV": {"HSE06": 4.43, "DD-r²SCAN": 4.8, "r²SCAN": 3.64}, "growth_of_its_distance_from_the_valence_band_meV_per_GPa": {"HSE06": -20, "DD-r²SCAN": -18, "r²SCAN": -20}, "growth_of_its_distance_from_the_conduction_band_meV_per_GPa": {"HSE06": 21, "DD-r²SCAN": 26, "r²SCAN": 26}}], "agreement_of_the_methods": "Each of the defect's volumes and slopes has 3 methods. Of the 15 that aren't close to zero, they differ on the sign of 1 (the uniaxial slope for the charge -1 on [1 0 0]), and their range is a median 19% of the largest size. They agree on the order of the charges' volumes. With r²SCAN in a supercell of 288 sites with its own shape and k-point, the relaxation volume of the charge +1 is -4.4 Å³ against -4.5, which differs by 1% of the host's volume per atom. Its dipole's components change by up to 0.4 eV and its principal values by 0.1, of at most 20.4. With r²SCAN in a supercell of 288 sites with its own shape and k-point, the relaxation volume of the charge 0 is 0.0 Å³ against -0.1, which differs by 1% of the host's volume per atom. Its dipole's components change by up to 0.4 eV and its principal values by 0.2, of at most 18.4. With r²SCAN in a supercell of 288 sites with its own shape and k-point, the relaxation volume of the charge -1 is -3.2 Å³ against -3.4, which differs by 2% of the host's volume per atom. Its dipole's components change by up to 0.4 eV and its principal values by 0.3, of at most 19.8.", "series_in_HSE06": {"hydrostatic_pressure": {"volume_change_%": [-1.5, 0.0, 1.5], "pressure_GPa": [3.05, 0.0, -3.16], "band_gap_eV": [5.732, 5.718, 5.723], "charge_+1": {"change_in_formation_energy_meV": [-107, 0, 86], "the_same_at_the_conduction_band_meV": [-93, 0, 91], "mean_distance_from_Si_to_its_4_nearest_O_Å": [1.675, 1.674, 1.674], "mean_distance_from_Nb_to_its_5_nearest_O_Å": [2.0, 2.006, 2.011]}, "charge_0": {"change_in_formation_energy_meV": [-30, 0, 29], "mean_distance_from_Si_to_its_4_nearest_O_Å": [1.675, 1.674, 1.674], "mean_distance_from_Nb_to_its_6_nearest_O_Å": [2.086, 2.095, 2.103]}, "charge_-1": {"change_in_formation_energy_meV": [-84, 0, 104], "mean_distance_from_Nb_to_its_7_nearest_O_Å": [2.19, 2.202, 2.215], "mean_distance_from_Si_to_its_5_nearest_O_Å": [1.774, 1.778, 1.783]}, "(+1/0)_above_the_valence_band_eV": [4.133, 4.056, 3.998], "(0/-1)_between_different_centres_above_the_valence_band_eV": [4.374, 4.428, 4.503]}, "biaxial_strain_on_(0 0 1)": {"strain_%": [-2.0, -1.0, 0.0, 1.0, 2.0], "stress_GPa": [-8.91, -4.41, 0.0, 4.24, 8.28], "volume_change_per_unit_strain": 1.08, "band_gap_eV": [5.882, 5.782, 5.718, 5.67, 5.63], "rise_of_the_valence_top_beyond_its_mean_slope_meV": [-37, -8, 0, -7, -28], "charge_+1": {"change_in_formation_energy_meV": [-480, -201, 0, 126, 171], "the_same_at_the_conduction_band_meV": [-316, -137, 0, 77, 83], "mean_distance_from_Si_to_its_4_nearest_O_Å": [1.682, 1.676, 1.674, 1.673, 1.67], "mean_distance_from_Nb_to_its_5_nearest_O_Å": [1.988, 1.997, 2.006, 2.014, 2.023]}, "charge_0": {"change_in_formation_energy_meV": [-320, -135, 0, 79, 97], "mean_distance_from_Si_to_its_4_nearest_O_Å": [1.678, 1.675, 1.674, 1.673, 1.672], "mean_distance_from_Nb_to_its_6_nearest_O_Å": [2.081, 2.088, 2.095, 2.101, 2.108]}, "charge_-1": {"change_in_formation_energy_meV": [-470, -226, 0, 200, 372], "mean_distance_from_Nb_to_its_7_nearest_O_Å": [2.183, 2.193, 2.202, 2.212, 2.222], "mean_distance_from_Si_to_its_5_nearest_O_Å": [1.765, 1.772, 1.778, 1.785, 1.79]}, "(+1/0)_above_the_valence_band_eV": [4.216, 4.122, 4.056, 4.009, 3.981], "(0/-1)_between_different_centres_above_the_valence_band_eV": [4.278, 4.337, 4.428, 4.549, 4.704]}, "uniaxial_stress_along_[1 0 0]": {"strain_%": [-1.0, 0.0, 1.0], "stress_GPa": [-2.48, 0.0, 2.59], "volume_change_per_unit_strain": 0.49, "band_gap_eV": [5.737, 5.718, 5.7], "charge_+1": {"change_in_formation_energy_meV": [-35, 0, 27], "the_same_at_the_conduction_band_meV": [-17, 0, 9], "mean_distance_from_Si_to_its_4_nearest_O_Å": [1.676, 1.674, 1.672], "mean_distance_from_Nb_to_its_5_nearest_O_Å": [2.002, 2.006, 2.01]}, "charge_0": {"change_in_formation_energy_meV": [32, 0, -40], "mean_distance_from_Si_to_its_4_nearest_O_Å": [1.676, 1.674, 1.673], "mean_distance_from_Nb_to_its_6_nearest_O_Å": [2.092, 2.095, 2.098]}, "charge_-1": {"change_in_formation_energy_meV": [2, 0, 4], "mean_distance_from_Nb_to_its_7_nearest_O_Å": [2.197, 2.202, 2.208], "mean_distance_from_Si_to_its_5_nearest_O_Å": [1.776, 1.778, 1.781]}, "(+1/0)_above_the_valence_band_eV": [4.124, 4.056, 3.989], "(0/-1)_between_different_centres_above_the_valence_band_eV": [4.398, 4.428, 4.472]}}, "run_times": ["HSE06 relaxation and search for lower states of the perfect supercell, in the DFT code (144 atoms): 42 s on one H200.", "HSE06 relaxation and search for lower states, in the DFT code, 3 runs (144 atoms): 43 to 54 s each on one H100.", "HSE06 relaxations and searches for lower states under strain of the perfect supercell, in the DFT code, 2 runs (144 atoms): 76 to 92 s each on one H200.", "HSE06 relaxations and searches for lower states under strain of the perfect supercell, in the DFT code (144 atoms): 138 s on one H100.", "HSE06 relaxations and searches for lower states under strain, in the DFT code, 3 runs (144 atoms): 277 to 402 s each on one H100.", "DD-r²SCAN relaxation and search for lower states of the perfect supercell, in the DFT code (144 atoms): 56 s on one H200.", "DD-r²SCAN relaxation and search for lower states, in the DFT code, 3 runs (144 atoms): 58 to 70 s each on one H100.", "r²SCAN relaxation and search for lower states of the perfect supercell, in the DFT code (144 atoms): 178 s on 16 vCPUs (AMD EPYC).", "r²SCAN relaxation and search for lower states, in the DFT code, 3 runs (144 atoms): 274 to 541 s each on 16 vCPUs (AMD EPYC 9755, Intel Xeon 6975P-C).", "r²SCAN relaxation and search for lower states of the perfect supercell, in the DFT code (288 atoms): 369 s on 32 vCPUs (AMD EPYC).", "r²SCAN relaxation and search for lower states, in the DFT code, 3 runs (288 atoms): 649 to 1,353 s each on 32 vCPUs (AMD EPYC 9755, Intel Xeon 6975P-C)."]}